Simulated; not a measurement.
{"formula": "Y9Mg4Ru", "space_group": "P6_3/mmc", "property": "Bader charges", "method": {"name": "r²SCAN, with Bader's analysis of the density", "program": "our DFT code", "known_error": "In our tests on over 100 crystals, our DFT code's and VASP's mean charges of an element differed by 0.01 e in the median, and by about 0.3 e at most, in perchlorates, where our DFT code's match a calculation with all the electrons."}, "notes": ["Sites are numbered by element in the order of the structure's list, and are given only where an element's atoms differ by 0.05 e or more.", "A Bader charge is not an oxidation state: in a salt it's usually smaller, and in an alloy it also counts how the atoms share the space.", "Our own script averages the atoms' charges, and gives any maximum of the density on a bond between two like atoms of a non-metal or metalloid to those atoms.", "Electrons between the atoms, as in an electride, count as an atom's unless the density has a maximum there."], "caution": "Some of these results are doubtful; see the notes after them.", "values": {"mean_charges_e": {"Y": null, "Mg": -0.81, "Ru": -3.2}, "charges_of_unlike_sites_e": {"Mg1": -1.56, "Mg2": -0.56}, "mean_basin_volumes_Å3": {"Y": 25.6, "Mg": 30.2, "Ru": 39.1}, "electrons_outside_the_atoms_per_formula_unit": null}, "structure": {"cell": {"a": 9.694, "c": 9.823}, "sites": [["Y", "6h", 0.5419, 0.0838, 0.25], ["Y", "12k", 0.2101, 0.4202, 0.06], ["Mg", "2a", 0, 0, 0], ["Mg", "6h", 0.8929, 0.7858, 0.25], ["Ru", "2c", "1/3", "2/3", 0.25]], "relaxed_in": "r²SCAN", "starting_structure": "a guess, made by putting other elements into another crystal's structure, and relaxing or resizing it with learned potentials"}, "ground_state": {"method": "r²SCAN", "program": "our DFT code", "energy_above_hull_meV_per_atom": 0, "magnetic_order": "ferromagnetic", "kind_of_order_is_decided_in_this_method": false}, "notes_on_the_results": {"notes": ["The density has maxima away from the nuclei, whose 0.90 electrons per formula unit belong to no atom.", "Some are so faint that a small change of the density could remove them. Y has +0.82 e with them and about +0.72 without, so its charge is not settled.", "The basins leave out 2% of the cell, where the density is under 0.001 electrons per bohr³ or belongs to no atom.", "The remaining notes are on the crystal's structure and ground state.", "The magnetic order is undecided, since the lowest states are too close to rank with confidence. DFT often gives a metal weak moments that the real one lacks, so this one's may not be real."]}, "run_times": {"this_property": ["Our DFT code, r²SCAN single point with Bader charges (28 atoms, 5×5×5 k-mesh, spin-polarised): 1.8 min on 16 vCPUs (Intel Xeon)."]}}